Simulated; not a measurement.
{"material": "Fm-3m YN(100) on P4₂/nmc ZrO₂(001)", "family": "junctions of semiconductors and insulators", "design": {"substrate": "ZrO2 P4_2/nmc", "film": "YN", "fit": 1}, "method": "One abrupt interface between two stoichiometric slabs in vacuum, at 0 K, with the film strained to the substrate. Indices are on the axes of each space group's standard setting. Each crystal was relaxed beforehand in r²SCAN+rVV10 in VASP. The learned potential PET-MAD ranked its faces and endings, and with D3 chose the arrangement, and but for magnetic metals and some other magnets set the film's thinning and inner displacements and each slab's far face, which DFT holds as they are. r²SCAN+rVV10 in our DFT code (PAW, 480 eV, dipole correction) relaxed up to 6 Å on each side of the interface, and the same atoms of each slab alone, for up to three pairs of endings. The values are those of the pair with the highest work of separation less the cost of its two cuts, which is the potential's less what the bare slabs gain in DFT. Band edges are those of the unstrained bulk crystals in HSE06, plus any spin–orbit shift from r²SCAN in VASP, lined up by the atoms' potentials in each slab's middle, and followed to the interface along any field there.", "check_against_measurements": {"summary": "The valence offsets were compared with published measurements on 103 pairs, whatever face was measured, and the conduction offsets on 40, many of them derived from measured gaps. They were 0.91 and 0.93 eV off (root mean square). Half of the valence offsets were within 0.38 eV, but 19 missed by over 1 eV, and the worst by 3.9 eV. Sorted afterwards, those with a face that is said to be made neutral by a partly filled plane, or with a warning of a field, did no better than predicting no change, and those with a gap of over 6 eV were about 1.2 eV off. The work and the dipole are unchecked. About a fifth of the library was added after this comparison: most of its magnets, ordered alloys and semimetals, every crystal of over 24 atoms, and those with Pr, Nd or a noble gas.", "properties": {"valence offset": {"bar": "missed, with a mean error in a change of 0.92 eV, against a bar of 0.35 and 1.76 for predicting no change", "least_change_taken_as_resolved": "0.95 eV"}, "conduction offset": {"bar": "missed, with a mean error in a change of 0.70 eV, against a bar of 0.35 and 1.42 for predicting no change", "least_change_taken_as_resolved": "0.95 eV"}}}, "known_limit": "Our DFT code often warns that a k-mesh, which is shifted off Γ, lacks the crystal's symmetry. For 107 bulk crystals with that warning, the HSE06 gaps were within 0.1 eV of VASP's. Its effect on the slabs is untested.", "warnings": ["Nothing tests how far the two crystals would react in time, or whether this interface could be grown. Other faces, endings or oxygen contents can give very different values."], "substrate": {"formula": "ZrO2", "space_group": "P4_2/nmc", "lattice_lengths_A": [3.596, 3.596, 5.201], "face": "(001)", "cells_in_the_ending": 1, "outer_planes_before_relaxing": "O, Zr at 1.0 Å, O at 2.1 Å, O at 2.6 Å", "on_the_relaxed_bare_face": "each element's outermost atom lies at a depth of 0.0 Å for O and 0.9 Å for Zr", "hse06_gap_eV": 5.69, "r2scan_rvv10_gap_without_spin_orbit_coupling_eV": 4.58, "spin_orbit_coupling_included": true, "bare_ionisation_energy_eV": 8.9, "bare_electron_affinity_eV": 3.21}, "film": {"formula": "YN", "space_group": "Fm-3m", "lattice_lengths_A": [4.887, 4.887, 4.887], "face": "(100)", "cells_in_the_ending": 1, "outer_planes_before_relaxing": "YN, YN at 2.4 Å", "on_the_relaxed_bare_face": "each element's outermost atom lies at a depth of 0.0 Å for Y and 0.0 Å for N", "note": "The lattice lengths are the unstrained crystal's, and the bare levels the strained film's.", "hse06_gap_eV": 1.06, "r2scan_rvv10_gap_without_spin_orbit_coupling_eV": 0.55, "spin_orbit_coupling_included": true, "bare_ionisation_energy_eV": 4.49, "bare_electron_affinity_eV": 3.42}, "fit": "1 cell of YN(100) on 1 of ZrO₂(001), with [01-1] along [100], in 12.9 Å² and 41 atoms; the film is strained by +4.1% and +4.1% in the plane and −1.6% along its normal", "values": {"valence_offset_eV": 2.5, "conduction_offset_eV": -2.13, "work_of_separation_J_per_m2": 1.79, "shortest_distance_across_A": 2.19, "interface_dipole_eV": -1.92, "alignment": "straddling (type I), with the lower conduction edge in YN and the higher valence edge in YN"}, "standard_errors": {}, "definitions": {"valence_offset_eV": "The film's valence edge less the substrate's.", "conduction_offset_eV": "The film's conduction edge less the substrate's.", "work_of_separation_J_per_m2": "The energy to part the interface into two relaxed slabs, with the film still strained.", "shortest_distance_across_A": "The shortest distance between an atom of the substrate and one of the film.", "interface_dipole_eV": "How far joining raises the film's levels against the substrate's, from where a common vacuum level puts them."}, "search": ["the learned potential PET-MAD, with D3's dispersion, relaxed 32 placings, and has a work of separation of 1.92 J/m² for this one", "ZrO₂ ends, before relaxing and in one cell of its face, in O, Zr at 1.0 Å, O at 2.1 Å, O at 2.6 Å", "YN ends, before relaxing and in one cell of its face, in YN, YN at 2.4 Å"], "other_endings": [], "bonding": "shortest distance across 2.19 Å (Y–O, the film's atom first); contacts within 1.17 times their covalent radii and 0.7 Å of both atoms' shortest: Y–O 7.7 per nm² at 2.19 Å, N–Zr 7.7 per nm² at 2.72 Å", "structure": {"cell_A": [[3.596, 0.0, 0.0], [0.0, 3.596, 0.0], [0.0, 0.0, 56.0]], "symbols": "O Zr O O Zr O O Zr O O Zr O O Zr O O Zr O O Zr O Y N Y N Y N Y N Y N Y N Y N Y N Y N Y N", "substrate_atoms": 21, "positions_from_the_learned_potential_A": [[1.78, 0.01, 7.55], [1.78, 1.8, 8.5], [3.58, 1.81, 9.43], [1.78, 0.01, 10.17], [3.58, 0.0, 11.14], [3.59, 1.8, 12.14], [1.8, 0.0, 12.75], [1.8, 1.8, 13.76], [0.0, 1.8, 14.8], [1.8, 0.0, 15.32], [0.0, 0.0, 16.36], [0.0, 1.8, 17.4], [1.8, 0.0, 17.92], [1.8, 1.8, 18.96], [0.0, 1.85, 20.0], [1.79, 0.05, 20.58], [0.01, 3.59, 21.56], [3.52, 1.8, 22.57], [1.7, 3.55, 23.25], [1.7, 1.76, 24.2], [3.5, 1.21, 24.99], [1.71, 2.11, 48.45], [3.49, 0.31, 48.43], [3.51, 0.32, 46.13], [1.7, 2.11, 46.14], [1.7, 2.12, 43.71], [3.5, 0.32, 43.71], [3.5, 0.32, 41.31], [1.7, 2.12, 41.31], [1.7, 2.12, 38.91], [3.5, 0.32, 38.91], [3.5, 0.32, 36.5], [1.7, 2.12, 36.5], [1.7, 2.12, 34.1], [3.5, 0.32, 34.1], [3.5, 0.32, 31.7], [1.7, 2.12, 31.7], [1.7, 2.08, 29.28], [3.5, 0.36, 29.31], [3.5, 0.21, 26.94], [1.7, 2.26, 26.92]], "relaxed_positions_A": [[1.78, 0.01, 7.55], [1.78, 1.8, 8.5], [3.58, 1.81, 9.43], [1.78, 0.01, 10.17], [3.58, 0.0, 11.14], [3.59, 1.8, 12.14], [1.8, 0.0, 12.75], [1.8, 1.8, 13.76], [0.0, 1.8, 14.8], [1.8, 0.0, 15.32], [0.0, 0.0, 16.36], [0.0, 1.8, 17.4], [1.8, 0.0, 17.92], [1.8, 1.8, 18.96], [-0.0, 1.82, 19.98], [1.79, 0.02, 20.56], [-0.0, 3.6, 21.57], [3.55, 1.8, 22.56], [1.73, 3.56, 23.24], [1.72, 1.76, 24.21], [3.52, 1.22, 24.98], [1.72, 2.11, 48.41], [3.51, 0.31, 48.38], [3.52, 0.32, 46.08], [1.71, 2.11, 46.1], [1.72, 2.11, 43.67], [3.51, 0.32, 43.67], [3.51, 0.32, 41.27], [1.72, 2.11, 41.27], [1.72, 2.11, 38.86], [3.51, 0.32, 38.86], [3.51, 0.32, 36.46], [1.72, 2.11, 36.46], [1.72, 2.11, 34.05], [3.51, 0.32, 34.05], [3.51, 0.32, 31.65], [1.72, 2.11, 31.65], [1.72, 2.07, 29.25], [3.52, 0.36, 29.27], [3.52, 0.2, 26.92], [1.72, 2.27, 26.88]], "largest_force_eV_per_A": 0.035}, "notes_on_the_results": {"warnings": ["In the slab of YN, the elements' potentials have shifted from the bulk's by amounts that differ by 0.31 eV, and their mean places its edges."]}, "run_times": ["structure search with the learned potential PET-MAD and D3 (41 atoms): 119 s on 16 vCPUs (AMD EPYC).", "r²SCAN+rVV10 potentials and edges of a bulk crystal in our DFT code, 2 runs (2 to 6 atoms): 4 s each on 16 vCPUs (AMD EPYC).", "HSE06 band edges of a bulk crystal in our DFT code, 2 runs (2 to 6 atoms): 5 to 6 s each on 16 vCPUs (AMD EPYC).", "r²SCAN+rVV10 relaxation of a slab in our DFT code, 3 runs (20 to 41 atoms): 18 to 78 s each on 16 vCPUs (AMD EPYC, Intel Xeon).", "r²SCAN+rVV10 single point of a slab in our DFT code, 3 runs (20 to 41 atoms): 6 to 36 s each on 16 vCPUs (AMD EPYC, Intel Xeon)."]}